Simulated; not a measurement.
{"formula": "NaMnHfS3", "space_group": "P2_1/m", "property": "magnetic ground state among collinear orders", "method": {"name": "r²SCAN", "program": "dft", "known_error": "On metals of V to Ni other than oxides and halides in our tests, it told rightly whether a magnet has a net moment or is an antiferromagnet in 82 of 96, made strong magnets' net moments 14% too large on average, and gave moments to 13 of 22 that have no magnetic order. Its competing phases and elements may have used any of our builds. Put on one zero, their energies agreed within 0.13 meV per atom in nine of ten, but about one magnetic run in fifty ended in another state."}, "notes": ["The moments are spins alone, and a site's is that within a sphere whose radius is about 0.4 of its atom's shortest bond.", "A label such as S1 counts that element's sites, in the structure's order.", "The values with spin–orbit coupling rest on a further run, with no atom moved and the spins started along c. All the others leave it out.", "Plain r²SCAN's moments in the antiferromagnetic metals that we tested were about right where the measured ones are large, but 1 to 2 μB too high where those are about 2 μB or less. Plain r²SCAN also gives moments, small or large, to many metals that have no magnetic order.", "Without a U, r²SCAN can turn an insulating sulfide or selenide with moments into a metal, as r²SCAN did GaV₄S₈ in our tests, though most such metals had no gap in HSE06 either."], "caution": "Some of these results are doubtful; see the notes after them.", "values": {"magnetic_order": "antiferromagnetic", "kind_of_order_is_decided_in_this_method": true, "net_moment_μB_per_formula_unit": 0.0, "site_moments_μB": {"Mn": [3.61, -3.61], "Hf": [0.21, -0.21], "S1": [0.04, -0.04], "S3": [0.04, -0.04]}, "with_spin_orbit": {"sizes_of_spin_moments_μB": {"Mn": 3.61, "Hf": 0.22}}, "without_it_on_the_same_k_points": {"sizes_of_spin_moments_μB": {"Mn": 3.61, "Hf": 0.22}}, "list_of_orders": [{"order": "the ground state's order (spins opposed in all of the Mn–Mn pairs at 2.74 Å, none at 7.53 Å and all at 7.64 Å)", "energy_meV_per_magnetic_atom": -103}, {"order": "spins opposed in all of the Mn–Mn pairs at 2.74 Å, all at 7.53 Å and none at 7.64 Å", "energy_meV_per_magnetic_atom": -100}, {"order": "spins opposed in all of the Mn–Mn pairs at 2.74 Å, all at 7.53 Å and all at 7.64 Å", "energy_meV_per_magnetic_atom": -69}, {"order": "spins opposed in all of the Mn–Mn pairs at 2.74 Å, none at 7.53 Å and none at 7.64 Å", "energy_meV_per_magnetic_atom": -68}, {"order": "parallel spins", "energy_meV_per_magnetic_atom": 0}]}, "structure": {"cell": {"a": 7.855, "b": 3.746, "c": 8.872, "beta": 107.3}, "sites": [["Na", "2e", 0.1948, 0.25, 0.2202], ["Mn", "2e", 0.082, 0.25, 0.6061], ["Hf", "2e", 0.6628, 0.25, 0.1436], ["S", "2e", 0.114, 0.25, 0.873], ["S", "2e", 0.5578, 0.25, 0.8422], ["S", "2e", 0.7733, 0.25, 0.4603]], "relaxed_in": "r²SCAN", "starting_structure": "a guess, made by putting other elements into a known structure and scaling its cell"}, "ground_state": {"method": "r²SCAN", "program": "dft", "energy_above_hull_meV_per_atom": 84}, "notes_on_the_results": {"notes": ["By their coarse meshes of k-points, the list's energies can be several meV off.", "Spins are opposed in all of the Mn–Mn pairs at 2.70 Å and in none at 3.75 Å. The spins form (001) layers 1.8 to 6.7 Å apart, two up and two down.", "This is the lowest state found from 14 collinear starts. The list's distances and energies, per Mn, are from rougher runs with fewer k-points, on the structure relaxed from parallel spins. With the two compared states relaxed and with the full k-points, this state lies 159 meV per Mn below parallel spins. The list leaves out further states, from −29 up."]}}